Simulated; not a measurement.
{"material": "P6₃/mmc Ti₂GaC(0001) on P-4m2 Ga₂AsP(100) [zincblende (110)]", "family": "metals on semiconductors and insulators", "design": {"substrate": "Ga2AsP", "film": "Ti2GaC", "fit": 1}, "method": "One abrupt interface between two stoichiometric slabs in vacuum, at 0 K, with the film strained to the substrate. Indices are on the axes of each space group's standard setting. Each crystal was relaxed beforehand in r²SCAN+rVV10 in VASP. The learned potential PET-MAD ranked its faces and endings, and with D3 chose the arrangement, and but for magnetic metals and some other magnets set the film's thinning and inner displacements and each slab's far face, which DFT holds as they are. r²SCAN+rVV10 in our DFT code (PAW, 480 eV, dipole correction) relaxed up to 6 Å on each side of the interface, and the same atoms of each slab alone, for up to three pairs of endings. The values are those of the pair with the highest work of separation less the cost of its two cuts, which is the potential's less what the bare slabs gain in DFT. Band edges are those of the unstrained bulk crystals in HSE06, plus any spin–orbit shift from r²SCAN in VASP, lined up by the atoms' potentials in each slab's middle, and followed to the interface along any field there.", "check_against_measurements": {"summary": "The barriers were compared with published measurements on 249 pairs, whatever face was measured and with a pair's two barriers related by its measured gap, and were 0.45 eV off for electrons and 0.53 for holes (root mean square), with the largest misses on wide gaps. Their differences between two substrates under one metal beat predicting none, though for electrons only narrowly without the gaps of over 5 eV, but those between two metals on one substrate didn't: they were 0.44 eV off against 0.38, though 70% of those measured at 0.2 eV or more had the right sign. The works were compared with those of 62 pairs, mostly from liquid drops on ceramics or glass and then raised by 28% (the median by which the solid metals' calculated surface energies exceed their liquids' measured surface tensions), and were 0.76 J/m² too high on average, most of all on nitrides, SiC and diamond, and their differences were worse than predicting none (1.04 against 0.54 J/m²). The dipole is unchecked. Where two metals' barriers were calculated to differ by 0.65 eV or more, the measured difference was typically a third of that, so a ranking of metals is the calculation's, and may not hold in real contacts. The 25 electron barriers that were calculated at 0.6 eV or less, with 1.5 eV or more for holes, were 0.5 eV too low on average. About a fifth of the library was added after this comparison: most of its magnets, ordered alloys and semimetals, every crystal of over 24 atoms, and those with Pr, Nd or a noble gas. Eleven electron barriers with those metals, seven of them Cr's, were then 0.77 eV off, or 0.43 without Cr on BN, which was 2.2 eV too low. Three more were stopped unfinished.", "properties": {"electron barrier": {"bar": "missed, with an error in a change of substrate of 0.63 eV, against a bar of 0.40 and 1.31 for predicting no change", "least_change_taken_as_resolved": "0.65 eV"}, "hole barrier": {"bar": "missed, with an error in a change of substrate of 0.80 eV, against a bar of 0.40 and 1.71 for predicting no change", "least_change_taken_as_resolved": "0.8 eV"}}, "failed": {"a barrier's change between two metals on one substrate": "an error of 0.44 eV, against a bar of 0.40 and 0.38 for predicting no change", "work of separation": "an error in a change of 1.04 J/m², against a bar of 0.45 and 0.54 for predicting no change"}}, "known_limit": "Against measurements of liquid metals on crystals with a gap, this method's works of separation did worse than predicting no change. They are those of ideal, clean faces, and can be many times the measured ones, above all on diamond, SiC and nitrides.", "warnings": ["Under this face, Ga₂AsP's ordered cell has planes with unlike shares of As and P, where a random alloy's are alike. So its bare levels and the values belong to this ordering and ending, and needn't be the alloy's.", "Ga₂AsP is a small ordered cell, which stands for a crystal whose mixed atoms are usually disordered. Its gap and band edges may differ from a random one's by a few tenths of an eV.", "Nothing tests how far the two crystals would react in time, or whether this interface could be grown. Other faces, endings or oxygen contents can give very different values."], "caution": "Some of these results are doubtful; see the notes after them.", "substrate": {"formula": "Ga2AsP", "space_group": "P-4m2", "lattice_lengths_A": [3.912, 3.912, 5.561], "face": "(100)", "cells_in_the_ending": 1, "outer_planes_before_relaxing": "GaP, GaAs at 2.0 Å", "on_the_relaxed_bare_face": "each element's outermost atom lies at a depth of 0.0 Å for P, 0.5 Å for Ga and 2.1 Å for As", "hse06_gap_eV": 1.76, "r2scan_rvv10_gap_without_spin_orbit_coupling_eV": 1.45, "spin_orbit_coupling_included": true, "bare_ionisation_energy_eV": 5.4, "bare_electron_affinity_eV": 3.64}, "film": {"formula": "Ti2GaC", "space_group": "P6_3/mmc", "lattice_lengths_A": [3.064, 3.064, 13.316], "face": "(0001)", "cells_in_the_ending": 1, "outer_planes_before_relaxing": "Ti, C at 1.1 Å, Ti at 2.3 Å", "on_the_relaxed_bare_face": "each element's outermost atom lies at a depth of 0.0 Å for Ti, 1.1 Å for C and 4.5 Å for Ga", "note": "The lattice lengths are the unstrained crystal's, and the bare levels the strained film's.", "bare_work_function_eV": 4.82}, "fit": "8 cells of Ti₂GaC(0001) on 3 of Ga₂AsP(100), with [1-100] along [001], in 65.3 Å² and 136 atoms; the film is strained by +4.8% and −4.2% in the plane and +0.0% along its normal", "values": {"electron_barrier_eV": 0.89, "hole_barrier_eV": 0.87, "work_of_separation_J_per_m2": 3.34, "shortest_distance_across_A": 2.41, "interface_dipole_eV": 0.3}, "standard_errors": {"work_of_separation_J_per_m2": 0.02, "electron_barrier_eV": 0.02, "hole_barrier_eV": 0.02, "interface_dipole_eV": 0.03, "shortest_distance_across_A": 0.04}, "definitions": {"electron_barrier_eV": "The substrate's conduction edge less the Fermi level.", "hole_barrier_eV": "The Fermi level less the substrate's valence edge.", "work_of_separation_J_per_m2": "The energy to part the interface into two relaxed slabs, with the film still strained.", "shortest_distance_across_A": "The shortest distance between an atom of the substrate and one of the film.", "interface_dipole_eV": "How far joining raises the film's levels against the substrate's, from where a common vacuum level puts them.", "standard_errors": "Rough allowances for tied endings, a field in a slab, charge in r²SCAN's bands or a semimetal's gap on the k-mesh. They aren't statistical, and leave out the method's own error."}, "search": ["the learned potential PET-MAD, with D3's dispersion, relaxed 64 placings of 4 pairs of endings, and has a work of separation of 3.40 J/m² for this one", "Ga₂AsP ends, before relaxing and in one cell of its face, in GaP, GaAs at 2.0 Å", "Ti₂GaC ends, before relaxing and in one cell of its face, in Ti, C at 1.1 Å, Ti at 2.3 Å", "Ga₂AsP's indices are on its ordered cell's axes, and its (100) is the (110) face of its parent zincblende"], "other_endings": ["in the same DFT with Ga₂AsP ending in GaAs, GaP at 2.0 Å, which ranks 0.03 J/m² behind: electron barrier 0.84 eV, hole barrier 0.92 eV, dipole +0.36 eV and work of separation 3.31 J/m², with a bare ionisation energy of 5.38 eV for Ga₂AsP and Ti–As nearest across (its joined cell's furthest atom, of As, moved 0.99 Å; less sure, for the start of a reaction or of mixing)", "another pair of endings ties with the first, in this ranking or in the potential's alone, so its values could have come first"], "bonding": "shortest distance across 2.41 Å (Ti–P, the film's atom first); contacts within 1.17 times their covalent radii and 0.7 Å of both atoms' shortest: Ti–P 13.8 per nm² at 2.41–2.77 Å, Ti–Ga 10.7 per nm² at 2.48–3.05 Å", "structure": {"cell_A": [[0.0, 5.561, 0.0], [-11.737, 0.0, 0.0], [0.0, 0.0, 48.0]], "symbols": "Ga As Ga P Ga As Ga P Ga As Ga P Ga As Ga P Ga As Ga P Ga As Ga P Ga As Ga P Ga As Ga P Ga As Ga P Ga As Ga P Ga As Ga P Ga As Ga P Ga As Ga P Ga As Ga P Ga As Ga P Ga As Ga P Ga As Ga P Ga As Ga P Ga Ti C Ti Ga Ti C Ti Ga Ti C Ti Ga Ti C Ti Ga Ti C Ti Ga Ti C Ti Ga Ti C Ti Ga Ti C Ti Ga Ti C Ti Ga Ti C Ti Ga Ti C Ti Ga Ti C Ti Ga Ti C Ti Ga Ti C Ti Ga Ti C Ti Ga Ti C Ti", "substrate_atoms": 72, "positions_from_the_learned_potential_A": [[-5.87, 4.55, 7.25], [-7.82, 0.17, 6.52], [-7.82, 1.43, 8.64], [-5.86, 2.78, 8.79], [-5.86, 4.15, 10.74], [-7.82, 0.04, 10.68], [-7.82, 1.44, 12.67], [-5.87, 2.78, 12.67], [-5.87, 4.12, 14.62], [-7.82, 0.0, 14.62], [-7.82, 1.44, 16.58], [-5.87, 2.78, 16.58], [-5.87, 4.12, 18.53], [-7.82, 0.0, 18.53], [-7.82, 1.44, 20.49], [-5.87, 2.78, 20.49], [-5.87, 4.12, 22.45], [-7.82, 0.0, 22.45], [-7.82, 1.46, 24.37], [-5.87, 2.77, 24.39], [-5.85, 4.05, 26.36], [-7.76, 5.56, 26.29], [-7.47, 0.96, 28.44], [-5.68, 2.89, 28.45], [-1.96, 4.55, 7.25], [-3.91, 0.17, 6.52], [-3.91, 1.43, 8.64], [-1.95, 2.78, 8.79], [-1.95, 4.15, 10.74], [-3.91, 0.04, 10.68], [-3.91, 1.44, 12.67], [-1.96, 2.78, 12.67], [-1.96, 4.12, 14.62], [-3.91, 0.0, 14.62], [-3.91, 1.44, 16.58], [-1.96, 2.78, 16.58], [-1.96, 4.12, 18.53], [-3.91, 0.0, 18.53], [-3.91, 1.44, 20.49], [-1.96, 2.78, 20.49], [-1.96, 4.12, 22.45], [-3.91, 0.0, 22.45], [-3.92, 1.46, 24.34], [-1.96, 2.76, 24.39], [-1.98, 4.06, 26.36], [-3.92, 5.48, 26.19], [-3.92, 0.99, 28.27], [-2.16, 2.9, 28.45], [-9.78, 4.55, 7.25], [-11.74, 0.17, 6.52], [-11.73, 1.43, 8.64], [-9.78, 2.78, 8.79], [-9.78, 4.15, 10.74], [-11.73, 0.04, 10.68], [0.0, 1.44, 12.67], [-9.78, 2.78, 12.67], [-9.78, 4.12, 14.62], [0.0, 0.0, 14.62], [0.0, 1.44, 16.58], [-9.78, 2.78, 16.58], [-9.78, 4.12, 18.53], [0.0, 0.0, 18.53], [0.0, 1.44, 20.49], [-9.78, 2.78, 20.49], [-9.78, 4.12, 22.45], [0.0, 0.0, 22.45], [-0.01, 1.46, 24.38], [-9.79, 2.8, 24.48], [-9.78, 4.23, 26.42], [-0.06, 5.56, 26.3], [-0.38, 0.98, 28.44], [-9.76, 3.86, 28.73], [-3.93, 0.43, 41.48], [-5.4, 5.02, 39.35], [-3.94, 4.09, 38.2], [-3.94, 0.38, 37.06], [-5.4, 4.97, 34.9], [-3.94, 0.38, 32.69], [-3.94, 4.11, 31.52], [-5.43, 4.99, 30.38], [-6.87, 0.43, 41.48], [-8.34, 5.02, 39.35], [-6.87, 4.09, 38.2], [-6.87, 0.38, 37.06], [-8.34, 4.97, 34.9], [-6.85, 0.38, 32.74], [-6.88, 4.11, 31.59], [-8.37, 5.05, 30.49], [-5.4, 3.21, 41.48], [-6.87, 2.24, 39.35], [-5.4, 1.31, 38.2], [-5.4, 3.16, 37.06], [-6.87, 2.19, 34.9], [-5.39, 3.17, 32.72], [-5.4, 1.31, 31.55], [-6.9, 2.26, 30.52], [-9.8, 0.43, 41.48], [-11.27, 5.02, 39.35], [-9.81, 4.09, 38.2], [-9.81, 0.38, 37.06], [-11.27, 4.97, 34.9], [-9.81, 0.38, 32.78], [-9.81, 4.09, 31.69], [-11.24, 5.04, 30.48], [-8.34, 3.21, 41.48], [-9.81, 2.24, 39.35], [-8.34, 1.31, 38.2], [-8.34, 3.16, 37.06], [-9.8, 2.19, 34.9], [-8.33, 3.17, 32.77], [-8.34, 1.32, 31.67], [-9.81, 2.22, 30.48], [-1.0, 0.43, 41.48], [-2.47, 5.02, 39.35], [-1.0, 4.09, 38.2], [-1.0, 0.38, 37.06], [-2.47, 4.97, 34.9], [-1.03, 0.37, 32.74], [-1.0, 4.1, 31.59], [-2.44, 4.98, 30.38], [-11.27, 3.21, 41.48], [-1.0, 2.24, 39.35], [-11.27, 1.31, 38.2], [-11.27, 3.16, 37.06], [-1.0, 2.19, 34.9], [-11.28, 3.16, 32.77], [-11.27, 1.31, 31.67], [-0.98, 2.25, 30.53], [-2.47, 3.21, 41.48], [-3.94, 2.24, 39.35], [-2.47, 1.31, 38.2], [-2.47, 3.16, 37.06], [-3.93, 2.19, 34.9], [-2.49, 3.17, 32.72], [-2.47, 1.31, 31.56], [-3.94, 2.29, 30.4]], "relaxed_positions_A": [[-5.87, 4.55, 7.25], [-7.82, 0.17, 6.52], [-7.82, 1.43, 8.64], [-5.86, 2.78, 8.79], [-5.86, 4.15, 10.74], [-7.82, 0.04, 10.68], [-7.82, 1.44, 12.67], [-5.87, 2.78, 12.67], [-5.87, 4.12, 14.62], [-7.82, 0.0, 14.62], [-7.82, 1.44, 16.58], [-5.87, 2.78, 16.58], [-5.87, 4.12, 18.53], [-7.82, 0.0, 18.53], [-7.82, 1.44, 20.49], [-5.87, 2.78, 20.49], [-5.87, 4.12, 22.45], [-7.82, 0.0, 22.45], [-7.82, 1.47, 24.37], [-5.86, 2.77, 24.39], [-5.86, 4.06, 26.38], [-7.76, 5.57, 26.28], [-7.55, 0.99, 28.44], [-5.71, 2.98, 28.52], [-1.96, 4.55, 7.25], [-3.91, 0.17, 6.52], [-3.91, 1.43, 8.64], [-1.95, 2.78, 8.79], [-1.95, 4.15, 10.74], [-3.91, 0.04, 10.68], [-3.91, 1.44, 12.67], [-1.96, 2.78, 12.67], [-1.96, 4.12, 14.62], [-3.91, 0.0, 14.62], [-3.91, 1.44, 16.58], [-1.96, 2.78, 16.58], [-1.96, 4.12, 18.53], [-3.91, 0.0, 18.53], [-3.91, 1.44, 20.49], [-1.96, 2.78, 20.49], [-1.96, 4.12, 22.45], [-3.91, 0.0, 22.45], [-3.91, 1.46, 24.35], [-1.96, 2.77, 24.39], [-1.97, 4.06, 26.38], [-3.91, 5.5, 26.22], [-3.93, 1.01, 28.31], [-2.14, 2.98, 28.52], [-9.78, 4.55, 7.25], [-11.74, 0.17, 6.52], [-11.73, 1.43, 8.64], [-9.78, 2.78, 8.79], [-9.78, 4.15, 10.74], [-11.73, 0.04, 10.68], [0.0, 1.44, 12.67], [-9.78, 2.78, 12.67], [-9.78, 4.12, 14.62], [0.0, 0.0, 14.62], [0.0, 1.44, 16.58], [-9.78, 2.78, 16.58], [-9.78, 4.12, 18.53], [0.0, 0.0, 18.53], [0.0, 1.44, 20.49], [-9.78, 2.78, 20.49], [-9.78, 4.12, 22.45], [0.0, 0.0, 22.45], [-0.0, 1.47, 24.38], [-9.78, 2.81, 24.47], [-9.78, 4.22, 26.44], [-0.06, 5.57, 26.3], [-0.29, 1.01, 28.45], [-9.75, 3.81, 28.75], [-3.94, 0.4, 41.54], [-5.41, 4.99, 39.41], [-3.94, 4.06, 38.25], [-3.94, 0.35, 37.11], [-5.4, 4.93, 34.96], [-3.94, 0.37, 32.73], [-3.94, 4.1, 31.57], [-5.43, 4.97, 30.43], [-6.87, 0.4, 41.54], [-8.34, 4.99, 39.41], [-6.87, 4.06, 38.25], [-6.87, 0.35, 37.11], [-8.34, 4.93, 34.96], [-6.85, 0.36, 32.78], [-6.87, 4.08, 31.63], [-8.37, 5.02, 30.53], [-5.4, 3.18, 41.54], [-6.87, 2.21, 39.41], [-5.41, 1.28, 38.25], [-5.41, 3.13, 37.11], [-6.87, 2.15, 34.96], [-5.39, 3.14, 32.76], [-5.4, 1.29, 31.59], [-6.9, 2.22, 30.54], [-9.8, 0.4, 41.54], [-11.27, 4.99, 39.41], [-9.81, 4.06, 38.25], [-9.81, 0.35, 37.11], [-11.27, 4.93, 34.96], [-9.8, 0.36, 32.82], [-9.8, 4.06, 31.71], [-11.24, 5.02, 30.53], [-8.34, 3.18, 41.54], [-9.81, 2.21, 39.41], [-8.34, 1.28, 38.25], [-8.34, 3.13, 37.11], [-9.8, 2.15, 34.96], [-8.33, 3.14, 32.81], [-8.34, 1.29, 31.71], [-9.81, 2.18, 30.53], [-1.0, 0.4, 41.54], [-2.47, 4.99, 39.41], [-1.0, 4.06, 38.25], [-1.0, 0.35, 37.11], [-2.47, 4.93, 34.96], [-1.03, 0.35, 32.79], [-1.0, 4.08, 31.63], [-2.44, 4.97, 30.43], [-11.27, 3.18, 41.54], [-1.0, 2.21, 39.41], [-11.27, 1.28, 38.25], [-11.27, 3.13, 37.11], [-1.0, 2.15, 34.96], [-11.28, 3.14, 32.81], [-11.27, 1.28, 31.72], [-0.97, 2.21, 30.55], [-2.47, 3.18, 41.54], [-3.94, 2.21, 39.41], [-2.47, 1.28, 38.25], [-2.47, 3.13, 37.11], [-3.94, 2.15, 34.96], [-2.49, 3.14, 32.76], [-2.47, 1.29, 31.6], [-3.94, 2.28, 30.44]], "largest_force_eV_per_A": 0.029}, "notes_on_the_results": {"warnings": ["The crystals have begun to react or mix, and the values include that. These atoms have lost at least half of their shortest bonds to their own crystal, and are bonded to the other: 1 P of Ga₂AsP (from Ga to Ti)."]}, "run_times": ["structure search with the learned potential PET-MAD and D3 (136 atoms): 206 s on 16 vCPUs (Intel Xeon).", "r²SCAN+rVV10 potentials and edges of a bulk crystal in our DFT code (4 atoms): 7 s on 16 vCPUs (Intel Xeon).", "HSE06 band edges of a bulk crystal in our DFT code (4 atoms): 6 s on 16 vCPUs (AMD EPYC).", "r²SCAN+rVV10 relaxation of a slab in our DFT code, 5 runs (64 to 136 atoms): 37 to 522 s each on 16 vCPUs (AMD EPYC, Intel Xeon).", "r²SCAN+rVV10 single point of a slab in our DFT code, 2 runs (136 atoms): 256 to 364 s each on 60 vCPUs (AMD EPYC).", "r²SCAN+rVV10 single point of a slab in our DFT code, 3 runs (64 to 72 atoms): 102 to 143 s each on 16 vCPUs (AMD EPYC, Intel Xeon)."]}